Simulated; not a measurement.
{"formula": "AuGeP", "space_group": "C2", "property": "lattice thermal conductivity", "of": {"temperature_K": 600}, "method": {"name": "the phonons' Boltzmann equation with three-phonon, four-phonon and isotope scattering, and wave-like tunnelling between branches, on forces from r²SCAN", "program": "The DFT code, phono3py 4.13 and FourPhonon 1.3, with our own scripts for the force constants", "known_error": "In our test of r²SCAN near 300 K on 44 crystals that are bonded in three dimensions, it lay typically 13% above single crystals' measured values and 50% above polycrystals', and one in ten was off by a factor of 2."}, "notes": ["The conductivity is a mean over directions, for the perfect lattice as it is at 0 K, whether or not that survives to this temperature.", "The force constants were fitted to the forces in 244 randomly displaced supercells, with Born charges found by perturbation theory with r²SCAN.", "The strongest bonds set the cubic forces' share, which says little of a loosely held atom.", "The carriers' medians are weighted by the heat that each mode carries, and that of the free path needn't be the product of the other two. These medians follow whichever modes still carry the heat, so more scattering can raise them.", "Branches are counted from the lowest at each wavevector.", "The phonons' mesh has 2,178 wavevectors, and a listed mode's share of the heat is that of all its equivalent wavevectors together. The modes nearest Γ also stand for the longer waves that the mesh misses, so their shares, and those of the lowest frequencies, depend on the mesh.", "The grains' walls are taken to scatter every phonon. The values by axis within one grain include tunnelling.", "The crystal is taken as perfectly ordered, and any mixing of its elements on one kind of site, as in a solid solution, would usually lower the conductivity, and greatly if their masses differ widely.", "Wavevectors q are in the reciprocal axes of the conventional cell.", "The values leave out spin–orbit coupling."], "caution": "The crystal's structure or ground state is in some doubt; see the notes after the results.", "values": {"conductivity_W_per_m_K": 12, "conductivity_by_axis_W_per_m_K": {"a": 9.3, "b": 14, "c": 14}, "principal_conductivities_W_per_m_K": [7.3, 14, 14], "isotopically_pure_conductivity_W_per_m_K": 12, "conductivity_in_100_nm_grains_W_per_m_K": 5.8, "conductivity_by_axis_within_one_100_nm_grain_W_per_m_K": {"a": 4.5, "b": 6.9, "c": 7.4}, "frequency_below_which_heat_is_carried_in_100_nm_grains_cm-1": {"50%": 60, "90%": 94}, "percent_of_heat_by_the_lowest_three_branches_in_100_nm_grains": 81, "lattice_thermal_diffusivity_mm2_per_s": 5.8, "isochoric_heat_capacity_MJ_per_m3_K": 2.01, "heat_carriers": {"median_free_path_nm": 87, "median_speed_km_per_s": 2.1, "median_lifetime_ps": 34, "percent_of_heat_capacity_that_carries_half_the_heat": 1.4}, "frequency_below_which_heat_is_carried_cm-1": {"50%": 48, "90%": 82}, "percent_of_heat_by_frequency_cm-1": {"0 to 10": 3, "10 to 20": 11, "20 to 30": 13, "30 to 40": 14, "40 to 50": 12, "50 to 60": 15, "60 to 70": 12, "70 to 80": 9, "80 to 90": 5, "90 to 100": 2, "over 100": 4}, "percent_of_heat_by_branch": {"1": 36, "2": 29, "3": 24, "4": 5, "5": 2, "6": 1, "7 to 18": 3}, "modes_that_carry_the_most_heat": [{"branch": 3, "at": "q = (0, 1/11, 0)", "equivalent_wavevectors": 2, "frequency_cm-1": 26, "speed_km_per_s": 5.1, "lifetime_ps": 150, "percent_of_heat": 1.9}, {"branch": 1, "at": "q = (0, 0, 1/11)", "equivalent_wavevectors": 2, "frequency_cm-1": 14, "speed_km_per_s": 2.7, "lifetime_ps": 410, "percent_of_heat": 1.5}, {"branch": 1, "at": "q = (0, 1/11, 1/11)", "equivalent_wavevectors": 4, "frequency_cm-1": 15, "speed_km_per_s": 2.2, "lifetime_ps": 360, "percent_of_heat": 1.4}, {"branch": 3, "at": "q = (1/9, 0, 0)", "equivalent_wavevectors": 2, "frequency_cm-1": 19, "speed_km_per_s": 3.3, "lifetime_ps": 240, "percent_of_heat": 1.4}, {"branch": 3, "at": "q = (0, 0, 1/11)", "equivalent_wavevectors": 2, "frequency_cm-1": 27, "speed_km_per_s": 5.3, "lifetime_ps": 94, "percent_of_heat": 1.4}, {"branch": 3, "at": "q = (1/9, 1/11, 0)", "equivalent_wavevectors": 4, "frequency_cm-1": 31, "speed_km_per_s": 4.5, "lifetime_ps": 78, "percent_of_heat": 1.3}, {"branch": 1, "at": "q = (0, 1/11, 0)", "equivalent_wavevectors": 2, "frequency_cm-1": 9, "speed_km_per_s": 1.9, "lifetime_ps": 750, "percent_of_heat": 1.3}, {"branch": 1, "at": "q = (1/9, 0, 0)", "equivalent_wavevectors": 2, "frequency_cm-1": 10, "speed_km_per_s": 2.1, "lifetime_ps": 540, "percent_of_heat": 1.2}], "heat_capacity_weighted_anharmonic_linewidth_percent_of_frequency": 1.5, "cubic_forces_at_classical_thermal_displacements_percent_of_harmonic": 20, "four_phonon_percent_of_heat_carrying_phonons_scattering": 14, "tunnelling_percent_of_conductivity": 0}, "structure": {"cell": {"a": 7.347, "b": 6.091, "c": 6.162, "beta": 119.51}, "sites": [["Au", "4c", 0.2456, 0, 0.2577], ["Ge", "4c", 0.1901, 0.381, 0.0845], ["P", "4c", 0.1723, 0.1295, 0.579]], "relaxed_in": "r²SCAN", "starting_structure": "a guess, made by putting other elements into another crystal's structure, and relaxing or resizing it with learned potentials"}, "ground_state": {"method": "r²SCAN", "program": "dft", "energy_above_hull_meV_per_atom": 35, "magnetic_order": "none"}, "notes_on_the_results": {"notes": ["The direction of the lowest principal value lies 3° from the normal to b and c.", "The conductivity would be 18% higher without four-phonon scattering, and 1% lower in the relaxation-time approximation.", "Our own correction for the longest sound waves, which phono3py's mesh samples poorly, gives 9% of the conductivity.", "By the fitted force constants, the lowest optical mode at Γ is 77 cm⁻¹, with 97% of its kinetic energy on Au; and the lowest mode of the waves that double the cell, at the zone-boundary point q = (1, 0, 0), is 39 cm⁻¹, moving the atoms mostly along b, with 74% of its kinetic energy on Au and 19% on Ge. Under 40 cm⁻¹ the fit can be off by tens of cm⁻¹, and can hide a weak instability. A mode can be low because its atoms are heavy, so these shares needn't show which atom is held most loosely.", "A separate calculation of its harmonic spectrum, by frozen waves, found no imaginary mode at its own wavevectors.", "The remaining notes are on the crystal's structure and ground state.", "The crystal lies 35 meV per atom above another structure of this formula, one from our own calculations in space group Cc.", "In r²SCAN, a gap as narrow as this crystal's is often half the real one, or less."]}, "run_times": {"this_property": ["Drawing of randomly displaced supercells: 2 s on 4 vCPUs (AMD EPYC).", "r²SCAN single point, 234 runs: from 12 s (18 atoms, 18 k-points) to 33 s (30 atoms, 12 k-points) on 4 vCPUs (AMD EPYC), summing to 80 min.", "r²SCAN single point, 14 runs: from 10 s (30 atoms, 16 k-points) to 19 s (30 atoms, 24 k-points) on 16 vCPUs (AMD EPYC), summing to 3.0 min.", "r²SCAN DFPT permittivity and Born charges with their ground state (6 atoms, 175 k-points, 972-point k-mesh for the density and further k-points of its own for the field's response): 2.8 min on 16 vCPUs (AMD EPYC).", "phono3py and FourPhonon, phonon Boltzmann transport with three-phonon scattering and randomly sampled four-phonon processes, after a fit of force constants to given forces (6 atoms, 2,178 three-phonon q-points): 8.6 min on 16 vCPUs (Intel Xeon).", "Together these used 9.2 vCPU-hours."]}}